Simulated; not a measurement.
{"property": "local vibrational modes of a defect", "host": "hafnon, HfSiO₄", "formula": "HfSiO4", "defect": "P on a site of Si paired with Ti on a site of Hf", "symbol": "P_Si–Ti_Hf", "charge": "-2", "space_group_of_the_host": "I4_1/amd", "series": ["Local modes of P on a site of Si paired with another defect, in hafnon, HfSiO₄", "Local modes of P_Si–Ti_Hf in hafnon, HfSiO₄, by charge", "Local modes of P_Si–Ti_Hf(-2) across hosts"], "method": "Every value is calculated by DFT, and not measured, in the plane-wave PAW program VASP 6.6.1, and is in the meta-GGA r²SCAN unless it's under another method's name. The cell has 96 sites, on the lattice of r²SCAN in our DFT code, with one mean-value k-point, a cutoff of 500 eV and the PAW files Hf_sv_GW, O_GW_new, P_GW, Si and Ti_sv_GW. Its charge has a uniform background, and its forces no correction for that. Each run began with a rough one in PBEsol, from neutral atoms, whose mismatch in charge can set off a BRMIX warning there. The form and spin that it starts from were the lowest at this charge in HSE06, in a search of many sites, shapes and spins in our DFT code, on an earlier build, in which this charge is stable for some Fermi levels. That leaves out states whose carrier spreads into the host's bands. Such a search misses a lower form in about 4% of cases. r²SCAN relaxed that start, and moved the light atom (P#1) by ±0.02 Å along three axes. The other force constants began as the perfect supercell's in r²SCAN, with guessed springs for new bonds. Those that a local mode needs were then calculated, by further moves along it, until at least 95% of it lay along calculated moves. That analysis is by our own code. To compare methods, the screened hybrid HSE06 and the GGAs PBEsol and RPBE were each set to relax the defect in that cell, and to move one light atom there along its stiffest axis. All keep that one lattice. Each method's own would change its values. There is no dispersion term, spin–orbit coupling, temperature or zero-point expansion of the lattice.", "lab_check": "For modes of heavier atoms, r²SCAN passed a check against 45 measured lines in semiconductors, with none in an oxide. It found no mode for one. Its harmonic values of the rest were 2.0% off on average and 9% at worst, and its changes between defects in one host were 8% off, with the right sign in 269 of the 270 that were over 3%. HSE06 was about 2% off, and PBEsol and RPBE 3 to 4% too low. Over both H and heavier atoms, 45 isotope shifts were 4.6% off. Most of the measured lines were read in abstracts, reviews and tables, and no mode in a gap of the host's bands was among them.", "known_error": "In 95 defects in oxides, nitrides and other crystals with wide gaps, a cell of about twice this size changed local modes by 0.5% on average and 2.6% at most, but for one that relaxed otherwise. A 2×2×2 k-mesh changed those of about 120 defects by 0.2% on average and 3% at most. Harder PAW files at 950 eV changed 115 defects' modes by 0.5% on average and 7% at most. Moving every atom changed three defects' by at most 0.2%. A mode near a band's edge can count as local in one cell and not in another, and one can be missed if it's weakly localised, above all in a gap, or if it lies mostly on a displaced neighbour. Under 1,000 cm⁻¹ HSE06's values, which come from its forces, are now and then rough. ", "definitions": "A local mode here lies outside the perfect crystal's phonon bands (over 1% above their top, or in a gap and 2.5% clear of them), and has at least 30% of its kinetic energy on the light atoms and their neighbours. The defect's other atoms may have modes of their own, which are given apart, and only where they were calculated and lie over 2% above the bands. The point group is that of the atoms within about 3 Å of the defect, to 0.05 Å. Modes that it makes degenerate are given as one, at their mean, since the cell's shape and its k-points can split them, and can lower the point group too. Wavenumbers are harmonic unless they're called anharmonic, and are for each element's commonest isotope. Whether a mode shows in infrared absorption or Raman scattering isn't calculated. A light atom's force constants and own wavenumbers are with every other atom held, along its three principal axes, and aren't lines of a spectrum. Its quartiles are those of the wavenumbers among which its kinetic energy along that axis is shared once all atoms move. Inside the host's bands these are rough, since they rest mostly on the perfect crystal's force constants, and are no sharp lines. A small v is a vacancy.", "structure_in_r²SCAN": {"shape": "One P lies between the sites, with 3 O at 1.55 to 1.59 Å and 1 Si at 2.30 Å. One Ti lies 0.31 Å from an 8-fold site of Hf, with 7 O at 2.04 to 2.53 Å. A 4-fold site of Si is empty, 1.04 Å from the P and 3.28 Å from the Ti. Those two atoms are 2.95 Å apart.", "point_group": "C1", "atoms_Å": {"P#1": "0.000 0.000 0.000", "O#2": "1.254 0.844 -0.359", "O#3": "-1.210 0.850 -0.526", "O#4": "-0.066 -0.315 1.558", "Si#5": "-0.025 -2.086 -0.973", "Ti#6": "-0.093 0.962 -2.790"}, "largest_force_left_eV/Å": 0.007}, "electrons_in_r²SCAN": {"net_spin_μB": 1, "moments_in_the_atoms'_spheres_μB": {"Ti#6": 0.85}, "least_gap_within_one_spin_at_the_k_point_eV": 1.15, "energies_of_other_net_spins_above_it_unrelaxed_eV": {"3 μB": 3.57}}, "top_of_the_host's_phonon_bands_in_r²SCAN": "1117 cm⁻¹, from the force constants of a perfect cell of 180 sites. Those lack the long-range field of the longest longitudinal optical waves, which may lie higher, or in a gap. Without that field a gap among the optical bands can also close, and a mode in it then isn't listed.", "local_modes": "In r²SCAN none was found about P#1, whose motion is shared among the host's own modes, or only weakly localised.", "light_atoms_in_r²SCAN": [{"atom": "P#1", "neighbours_Å": {"O#2": 1.554, "O#3": 1.569, "O#4": 1.591, "Si#5": 2.301}, "principal_axes": [{"axis": "-0.16 -0.64 0.75", "force_constant_eV/Å²": 53.4, "own_wavenumber_cm⁻¹": 685, "quartiles_cm⁻¹": [340, 550, 910]}, {"axis": "0.98 0.00 0.22", "force_constant_eV/Å²": 48.4, "own_wavenumber_cm⁻¹": 652, "quartiles_cm⁻¹": [340, 430, 940]}, {"axis": "-0.14 0.77 0.63", "force_constant_eV/Å²": 37.3, "own_wavenumber_cm⁻¹": 572, "quartiles_cm⁻¹": [310, 430, 670]}]}], "own_wavenumber_of_P#1_along_its_stiffest_axis": {"by_method_cm⁻¹": {"r²SCAN": 685, "HSE06": 696, "PBEsol": 656, "RPBE": 665}, "methods'_range_as_%_of_their_mean": 5.9}, "bonds_by_method_Å": {"mean from P#1 to O#2, O#3 and O#4": {"r²SCAN": 1.571, "HSE06": 1.569, "PBEsol": 1.584, "RPBE": 1.585}}, "host_crystal": {"primitive_cell_Å": ["3.2906 3.2906 2.9854", "-3.2906 -3.2906 2.9854", "3.2906 -3.2906 -2.9854"], "supercell_matrices": {"96 sites": [[-2, 0, 0], [0, 0, -2], [-2, -2, -2]]}}, "run_times": ["r²SCAN relaxation, force constants and local modes, in VASP, in the small cell (96 atoms): 10,828 s on 16 vCPUs (AMD EPYC).", "HSE06 relaxation and displacements, in VASP, in the small cell (96 atoms): 20,229 s on 32 vCPUs (AMD EPYC).", "PBEsol relaxation and displacements, in VASP, in the small cell (96 atoms): 1,891 s on 16 vCPUs (AMD EPYC).", "RPBE relaxation and displacements, in VASP, in the small cell (96 atoms): 3,059 s on 16 vCPUs (AMD EPYC).", "r²SCAN single point at another spin, in VASP, in the small cell (96 atoms): 373 s on 16 vCPUs (AMD EPYC)."]}